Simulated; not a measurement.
{"title": "A molecule breaks one of a surface atom's bonds (the etchant: ClF₃; the proton's relay: none; the surface: amorphous Si₃N₄ with 4.3 F and 4.3 NH per nm²; the site: 2; the bond: to *N (a back bond); the atom's end groups: F₃; the atom's bonds to the solid: 1; the earlier steps: 2 × HF)", "sort": "a molecule breaks one of a surface atom's bonds", "series": [{"series": "A molecule breaks one of a surface atom's bonds (the proton's relay: none; the surface: amorphous Si₃N₄ with 4.3 F and 4.3 NH per nm²; the site: 2; the bond: to *N (a back bond); the atom's end groups: F₃; the atom's bonds to the solid: 1; the earlier steps: 2 × HF)", "what_changes": "the etchant", "here": "ClF₃"}, {"series": "A molecule breaks one of a surface atom's bonds (the etchant: ClF₃; the proton's relay: none; the atom's end groups: F₃; the atom's bonds to the solid: 1; the earlier steps: 2 × HF; the kind of bond: one to the solid)", "what_changes": "the surface and its site", "here": "amorphous Si₃N₄ with 4.3 F and 4.3 NH per nm²; site 2; (*N)SiF₃; bond to *N (a back bond)"}, {"series": "A molecule breaks one of a surface atom's bonds (the etchant: ClF₃; the proton's relay: none; the surface: amorphous Si₃N₄ with 4.3 F and 4.3 NH per nm²; the site: 2; the atom's end groups at first: F; the kind of bond: one to the solid; the earlier steps' gas: HF)", "what_changes": "the number of earlier steps on that atom", "here": "2, (*N)SiF₃, bond to *N (a back bond)"}], "method": "The structures were to be converged with r²SCAN+rVV10 on a slab, in VASP 6.6.1, after any search for them with a learned potential.", "no_result": "The potential found no product of an earlier step that holds together. ", "run_times": ["search for the lowest product with the learned potential PET-MAD and D3(BJ), 2 runs (97 atoms): 354 to 442 s each on 16 vCPUs (AMD EPYC, Intel Xeon)."]}